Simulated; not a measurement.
{"property": "capture of carriers at a defect's level", "host": "bixbyite In₂O₃", "formula": "In2O3", "space_group": "Ia-3", "defect": "Sn on a site of In next to a vacancy of In", "symbol": "Sn_In–v_In", "level": "(0/-1)", "method": "Every value is calculated by DFT, and not measured, in a plane-wave PAW program. The cell has 160 sites, on r²SCAN's lattice. Each charge's start came from a search of many sites, shapes and spins in r²SCAN and HSE06, on an earlier build. HSE06 relaxed those starts. To find two states that a downhill path joins, one charge's structure is then given the other charge and relaxed. There is no spin–orbit coupling, dispersion term, vibrational entropy or narrowing of the gap by vibrations.", "no_result_in_HSE06": "When the lowest Sn_In–v_In(0) was given an electron, a carrier stayed spread over the cell as it relaxed. When the lowest Sn_In–v_In(-1) was given a hole, it relaxed to a state 2.26 eV above the lowest Sn_In–v_In(0). No two localised states with their level in the gap were obtained. So it has no curves, which doesn't show that the real defect lacks this level.", "run_times": ["HSE06 relaxation and search for lower electronic states in the DFT code, 4 runs (159 atoms): 22 to 91 s each on one H100."]}